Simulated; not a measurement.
{"formula": "BaPdPtSn2", "space_group": "P4/nmm", "property": "Bader charges", "method": {"name": "r²SCAN, with Bader's analysis of the density", "program": "our DFT code", "known_error": "In our tests on over 100 crystals, our DFT code's and VASP's mean charges of an element differed by 0.01 e in the median, and by about 0.3 e at most, in perchlorates, where our DFT code's match a calculation with all the electrons."}, "notes": ["Sites are numbered by element in the order of the structure's list, and are given only where an element's atoms differ by 0.05 e or more.", "A Bader charge is not an oxidation state: in a salt it's usually smaller, and in an alloy it also counts how the atoms share the space.", "Our own script averages the atoms' charges, and gives any maximum of the density on a bond between two like atoms of a non-metal or metalloid to those atoms.", "Electrons between the atoms, as in an electride, count as an atom's unless the density has a maximum there.", "The values leave out spin–orbit coupling."], "structure": {"origin_choice": 2, "cell": {"a": 4.802, "c": 10.542}, "sites": [["Ba", "2c", 0.25, 0.25, 0.2467], ["Pd", "2a", 0.75, 0.25, 0], ["Pt", "2c", 0.25, 0.25, 0.6249], ["Sn", "2b", 0.75, 0.25, 0.5], ["Sn", "2c", 0.25, 0.25, 0.8823]], "relaxed_in": "r²SCAN", "starting_structure": "a guess, made by putting other elements into another crystal's structure, and relaxing or resizing it with learned potentials"}, "values": {"mean_charges_e": {"Ba": 1.3, "Pd": -0.72, "Pt": -1.35, "Sn": 0.39}, "charges_of_unlike_sites_e": {"Sn1": 0.48, "Sn2": 0.29}, "mean_basin_volumes_Å3": {"Ba": 25.7, "Pd": 23.1, "Pt": 28.1, "Sn": 22.4}}, "ground_state": {"method": "r²SCAN", "program": "our DFT code", "energy_above_hull_meV_per_atom": 0, "magnetic_order": "none"}, "run_times": {"this_property": ["Our DFT code, r²SCAN single point with Bader charges (10 atoms, 384 k-points): 39 s on 4 vCPUs (AMD EPYC)."]}}